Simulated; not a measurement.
{"formula": "TiMnAl2", "space_group": "Cmcm", "property": "magnetic ground state among collinear orders", "method": {"name": "r²SCAN", "program": "dft", "known_error": "On metals of V to Ni other than oxides and halides in our tests, it told rightly whether a magnet has a net moment or is an antiferromagnet in 82 of 96, made strong magnets' net moments 14% too large on average, and gave moments to 13 of 22 that have no magnetic order. Its competing phases and elements may have used any of our builds. Put on one zero, their energies agreed within 0.13 meV per atom in nine of ten, but about one magnetic run in fifty ended in another state."}, "notes": ["The moments are spins alone, and a site's is that within a sphere whose radius is about 0.4 of its atom's shortest bond.", "Moments that are too large can reverse the polarisation's sign, as they do in iron.", "In our tests r²SCAN made most magnetic metals' net moments too large, a few by over half. A weak moment can be several times too large, and even a large one may not be real."], "caution": "Some of these results are doubtful; see the notes after them.", "structure": {"cell": {"a": 4.07, "b": 9.538, "c": 6.47}, "sites": [["Ti", "4c", 0, 0.0768, 0.25], ["Mn", "4c", 0, 0.7929, 0.25], ["Al", "8f", 0, 0.3692, 0.0494]], "relaxed_in": "r²SCAN", "starting_structure": "a guess, made by putting other elements into a known structure and scaling its cell"}, "values": {"magnetic_order": "ferrimagnetic", "kind_of_order_is_decided_in_this_method": true, "net_moment_μB_per_formula_unit": 2.61, "magnetisation_T": 0.48, "site_moments_μB": {"Ti": -0.57, "Mn": 3.19}, "spin_polarisation_at_fermi_level_percent": -28, "list_of_orders": [{"order": "parallel spins on Mn with Ti opposed", "energy_meV_per_magnetic_atom": 0}, {"order": "spins opposed in none of the Mn–Mn pairs at 3.91 Å, all at 5.11 Å and all at 5.18 Å", "energy_meV_per_magnetic_atom": 109}, {"order": "spins opposed in 1/4 of the Mn–Mn pairs at 3.91 Å, 1/4 at 5.11 Å and 1/4 at 5.18 Å", "energy_meV_per_magnetic_atom": 126}, {"order": "spins opposed in half of the Mn–Mn pairs at 3.91 Å, half at 5.11 Å and none at 5.18 Å", "energy_meV_per_magnetic_atom": 178}, {"order": "spins opposed in all of the Mn–Mn pairs at 3.91 Å, none at 5.11 Å and all at 5.18 Å", "energy_meV_per_magnetic_atom": 387}]}, "ground_state": {"method": "r²SCAN", "program": "dft", "energy_above_hull_meV_per_atom": 149}, "notes_on_the_results": {"notes": ["By their coarse meshes of k-points, the list's energies can be several meV off.", "The polarisation is averaged over about 0.1 eV, and is negative since it favours the minority spin.", "This is the lowest state found from 12 collinear starts. The list's distances and energies, per Mn, are from rougher runs with fewer k-points, on the structure relaxed from parallel spins. With the two compared states relaxed and with the full k-points, the best other state whose large spins aren't parallel lies 90 meV per Mn higher. The list leaves out further states, from +236 up."]}}